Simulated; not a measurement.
{"material": "P4₂/mnm Ti₂N(111) on R-3m Ba₃V₂O₈(01-15)", "family": "metals on semiconductors and insulators", "design": {"substrate": "Ba3V2O8", "film": "Ti2N", "fit": 1}, "method": "One abrupt interface between two stoichiometric slabs in vacuum, at 0 K, with the film strained to the substrate. Indices are on the axes of each space group's standard setting. Each crystal was relaxed beforehand in r²SCAN+rVV10 in VASP. The learned potential PET-MAD ranked its faces and endings, and with D3 chose the arrangement, and but for magnetic metals and some other magnets set the film's thinning and inner displacements and each slab's far face, which DFT holds as they are. r²SCAN+rVV10 in our DFT code (PAW, 480 eV, dipole correction) relaxed up to 6 Å on each side of the interface, and the same atoms of each slab alone, for up to three pairs of endings. The values are those of the pair with the highest work of separation less the cost of its two cuts, which is the potential's less what the bare slabs gain in DFT. Band edges are those of the unstrained bulk crystals in HSE06, plus any spin–orbit shift from r²SCAN in VASP, lined up by the atoms' potentials in each slab's middle, and followed to the interface along any field there.", "check_against_measurements": {"summary": "The barriers were compared with published measurements on 249 pairs, whatever face was measured and with a pair's two barriers related by its measured gap, and were 0.45 eV off for electrons and 0.53 for holes (root mean square), with the largest misses on wide gaps. Their differences between two substrates under one metal beat predicting none, though for electrons only narrowly without the gaps of over 5 eV, but those between two metals on one substrate didn't: they were 0.44 eV off against 0.38, though 70% of those measured at 0.2 eV or more had the right sign. The works were compared with those of 62 pairs, mostly from liquid drops on ceramics or glass and then raised by 28% (the median by which the solid metals' calculated surface energies exceed their liquids' measured surface tensions), and were 0.76 J/m² too high on average, most of all on nitrides, SiC and diamond, and their differences were worse than predicting none (1.04 against 0.54 J/m²). The dipole is unchecked. Where two metals' barriers were calculated to differ by 0.65 eV or more, the measured difference was typically a third of that, so a ranking of metals is the calculation's, and may not hold in real contacts. The 25 electron barriers that were calculated at 0.6 eV or less, with 1.5 eV or more for holes, were 0.5 eV too low on average. About a fifth of the library was added after this comparison: most of its magnets, ordered alloys and semimetals, every crystal of over 24 atoms, and those with Pr, Nd or a noble gas. Eleven electron barriers with those metals, seven of them Cr's, were then 0.77 eV off, or 0.43 without Cr on BN, which was 2.2 eV too low. Three more were stopped unfinished.", "properties": {"electron barrier": {"bar": "missed, with an error in a change of substrate of 0.63 eV, against a bar of 0.40 and 1.31 for predicting no change", "least_change_taken_as_resolved": "0.65 eV"}, "hole barrier": {"bar": "missed, with an error in a change of substrate of 0.80 eV, against a bar of 0.40 and 1.71 for predicting no change", "least_change_taken_as_resolved": "0.8 eV"}}, "failed": {"a barrier's change between two metals on one substrate": "an error of 0.44 eV, against a bar of 0.40 and 0.38 for predicting no change", "work of separation": "an error in a change of 1.04 J/m², against a bar of 0.45 and 0.54 for predicting no change"}}, "known_limit": "Against measurements of liquid metals on crystals with a gap, this method's works of separation did worse than predicting no change. They are those of ideal, clean faces, and can be many times the measured ones, above all on diamond, SiC and nitrides. Our DFT code often warns that a k-mesh, which is shifted off Γ, lacks the crystal's symmetry. For 107 bulk crystals with that warning, the HSE06 gaps were within 0.1 eV of VASP's. Its effect on the slabs is untested.", "warnings": ["Nothing tests how far the two crystals would react in time, or whether this interface could be grown. Other faces, endings or oxygen contents can give very different values."], "caution": "Some of these results are doubtful; see the notes after them.", "substrate": {"formula": "Ba3V2O8", "space_group": "R-3m", "lattice_lengths_A": [5.751, 5.751, 21.286], "face": "(01-15)", "cells_in_the_ending": 1, "outer_planes_before_relaxing": "O₃, O at 0.7 Å, Ba₃V₂ at 1.2 Å, O at 1.7 Å", "on_the_relaxed_bare_face": "each element's outermost atom lies at a depth of 0.0 Å for O, 1.0 Å for V and 1.1 Å for Ba", "hse06_gap_eV": 5.34, "r2scan_rvv10_gap_without_spin_orbit_coupling_eV": 4.16, "spin_orbit_coupling_included": true, "bare_ionisation_energy_eV": 7.54, "bare_electron_affinity_eV": 2.2}, "film": {"formula": "Ti2N", "space_group": "P4_2/mnm", "lattice_lengths_A": [4.933, 4.933, 3.024], "face": "(111)", "cells_in_the_ending": 1, "outer_planes_before_relaxing": "Ti₃N, Ti at 0.4 Å, N at 1.4 Å, Ti₃N at 2.4 Å", "on_the_relaxed_bare_face": "each element's outermost atom lies at a depth of 0.0 Å for N and 0.1 Å for Ti", "note": "The lattice lengths are the unstrained crystal's, and the bare levels the strained film's.", "bare_work_function_eV": 4.39}, "fit": "2 cells of Ti₂N(111) on 1 of Ba₃V₂O₈(01-15), with [10-1] along [2-1-10], in 62.8 Å² and 150 atoms; the film is strained by +0.1% and −2.6% in the plane and +0.8% along its normal", "values": {"electron_barrier_eV": 0.63, "hole_barrier_eV": 4.71, "work_of_separation_J_per_m2": 2.05, "shortest_distance_across_A": 1.9, "interface_dipole_eV": 1.56}, "standard_errors": {}, "definitions": {"electron_barrier_eV": "The substrate's conduction edge less the Fermi level.", "hole_barrier_eV": "The Fermi level less the substrate's valence edge.", "work_of_separation_J_per_m2": "The energy to part the interface into two relaxed slabs, with the film still strained.", "shortest_distance_across_A": "The shortest distance between an atom of the substrate and one of the film.", "interface_dipole_eV": "How far joining raises the film's levels against the substrate's, from where a common vacuum level puts them."}, "search": ["the learned potential PET-MAD, with D3's dispersion, relaxed 32 placings of 2 pairs of endings, and has a work of separation of 2.48 J/m² for this one", "Ba₃V₂O₈ ends, before relaxing and in one cell of its face, in O₃, O at 0.7 Å, Ba₃V₂ at 1.2 Å, O at 1.7 Å", "Ti₂N ends, before relaxing and in one cell of its face, in Ti₃N, Ti at 0.4 Å, N at 1.4 Å, Ti₃N at 2.4 Å"], "other_endings": ["in the same DFT with Ti₂N ending in N, Ti₃N at 1.1 Å, Ti at 1.4 Å, N at 2.3 Å, which ranks 0.24 J/m² behind: electron barrier 0.58 eV, hole barrier 4.76 eV, dipole +1.31 eV and work of separation 1.82 J/m², with a bare work function of 4.09 eV for Ti₂N and Ti–O nearest across (its joined cell's furthest atom, of O, moved 0.55 Å)"], "bonding": "shortest distance across 1.90 Å (Ti–O, the film's atom first); contacts within 1.17 times their covalent radii and 0.7 Å of both atoms' shortest: Ti–O 12.7 per nm² at 1.90–2.14 Å, Ti–V 1.6 per nm² at 2.74 Å, N–Ba 3.2 per nm² at 2.98–3.29 Å, Ti–Ba 1.6 per nm² at 3.19 Å", "structure": {"cell_A": [[5.751, 0.0, 0.0], [-2.875, 10.92, 0.0], [0.0, 0.0, 46.08]], "symbols": "O O O O V Ba Ba Ba V O O O O O O O O V Ba Ba Ba V O O O O O O O O V Ba Ba Ba V O O O O O O O O V Ba Ba Ba V O O O O O O O O V Ba Ba Ba V O O O O O O O O V Ba Ba Ba V O O O O N Ti Ti Ti N Ti N Ti Ti Ti N Ti N Ti Ti Ti N Ti N Ti Ti Ti N Ti N Ti Ti Ti N Ti N Ti Ti Ti N Ti N Ti Ti Ti N Ti N Ti Ti Ti N Ti N Ti Ti Ti N Ti N Ti Ti Ti N Ti N Ti Ti Ti N Ti N Ti Ti Ti N Ti", "substrate_atoms": 78, "positions_from_the_learned_potential_A": [[0.0, 1.68, 6.75], [1.44, 4.97, 6.93], [4.31, 4.98, 6.93], [2.87, 9.81, 7.29], [-0.0, 5.23, 7.78], [0.0, 9.55, 7.96], [2.87, 2.95, 7.82], [2.88, 7.05, 7.85], [0.0, 0.52, 7.92], [0.0, 6.92, 8.2], [4.32, 0.76, 8.87], [1.43, 0.76, 8.87], [-0.01, 4.28, 9.2], [2.87, 5.63, 9.98], [-1.47, 8.74, 10.02], [1.46, 8.74, 10.02], [2.87, 2.86, 10.52], [2.88, 8.97, 10.97], [0.0, 2.41, 10.96], [-0.0, 6.66, 11.04], [2.88, 0.11, 11.2], [2.88, 4.45, 11.2], [2.88, 10.57, 11.58], [1.48, 4.65, 12.17], [4.27, 4.65, 12.17], [2.88, 7.87, 12.26], [0.0, 9.3, 13.14], [4.27, 1.61, 13.23], [1.48, 1.61, 13.23], [0.0, 6.59, 13.83], [2.88, 1.85, 14.2], [2.88, 6.18, 14.24], [2.88, 10.48, 14.32], [-0.0, 3.86, 14.4], [-0.0, 8.2, 14.44], [2.88, 3.45, 14.81], [-1.4, 8.43, 15.41], [1.4, 8.43, 15.41], [2.88, 0.74, 15.5], [0.0, 2.17, 16.38], [1.4, 5.4, 16.47], [-1.4, 5.4, 16.47], [2.88, 10.38, 17.07], [0.0, 5.63, 17.44], [0.0, 9.97, 17.47], [2.88, 3.35, 17.56], [2.88, 7.65, 17.64], [0.0, 1.06, 17.67], [-0.0, 7.24, 18.04], [4.35, 1.3, 18.64], [1.4, 1.3, 18.64], [-0.0, 4.53, 18.73], [2.88, 5.96, 19.61], [-1.48, 9.18, 19.7], [1.48, 9.18, 19.7], [2.89, 3.23, 20.34], [2.88, 9.46, 20.64], [-0.0, 2.82, 20.61], [0.01, 7.09, 20.69], [2.87, 0.52, 20.88], [2.88, 4.84, 20.89], [-0.0, 0.16, 21.22], [1.47, 5.08, 21.85], [4.27, 5.11, 21.87], [2.88, 8.44, 21.99], [0.2, 10.08, 23.27], [4.23, 2.13, 23.23], [1.43, 2.05, 23.19], [0.14, 7.16, 23.57], [2.81, 2.31, 24.17], [2.87, 6.64, 23.82], [2.79, 10.83, 23.86], [-0.0, 4.32, 23.94], [-0.1, 8.72, 24.27], [2.66, 4.0, 24.7], [-1.77, 8.76, 24.89], [1.46, 6.85, 26.09], [2.74, 1.41, 25.83], [-0.43, 8.71, 39.33], [3.81, 1.25, 38.52], [0.86, 1.59, 38.4], [1.09, 9.35, 38.34], [2.44, 10.92, 38.6], [-1.77, 9.62, 38.29], [1.04, 7.59, 37.29], [5.27, 0.04, 36.37], [2.42, 0.35, 36.21], [2.7, 8.09, 36.15], [-1.76, 9.68, 36.19], [-0.18, 8.44, 35.9], [4.03, 0.91, 35.01], [-1.84, 9.74, 34.09], [1.05, 10.12, 33.87], [-0.08, 1.44, 33.86], [-0.24, 8.51, 33.87], [1.37, 7.28, 33.65], [2.69, 10.65, 32.71], [-0.3, 8.57, 31.79], [2.61, 8.89, 31.64], [1.39, 0.26, 31.51], [1.29, 7.31, 31.58], [4.27, 0.54, 31.34], [-1.57, 9.43, 30.41], [1.26, 7.45, 29.51], [-1.59, 7.63, 29.38], [-0.08, 10.01, 29.14], [4.21, 0.62, 29.25], [2.81, 10.15, 29.04], [-0.07, 8.19, 28.11], [4.19, 0.8, 27.2], [1.3, 0.9, 27.18], [1.35, 8.76, 26.77], [2.75, 10.33, 26.88], [-1.5, 8.93, 26.8], [1.01, 3.25, 39.33], [2.37, 6.71, 38.52], [-0.57, 7.05, 38.4], [2.53, 3.89, 38.34], [3.87, 5.46, 38.6], [-0.33, 4.16, 38.29], [2.48, 2.13, 37.29], [3.84, 5.5, 36.37], [0.98, 5.81, 36.21], [4.13, 2.63, 36.15], [-0.32, 4.22, 36.19], [1.26, 2.98, 35.9], [2.59, 6.37, 35.01], [-0.4, 4.28, 34.09], [2.49, 4.66, 33.87], [-1.52, 6.9, 33.86], [1.2, 3.05, 33.87], [2.8, 1.82, 33.65], [4.13, 5.19, 32.71], [1.14, 3.11, 31.79], [4.05, 3.42, 31.65], [-0.03, 5.72, 31.55], [2.73, 1.84, 31.56], [2.84, 6.01, 31.37], [-0.12, 3.96, 30.46], [2.75, 2.01, 29.48], [-0.12, 2.13, 29.43], [1.39, 4.53, 29.17], [2.78, 6.09, 29.33], [4.28, 4.7, 29.12], [1.41, 2.72, 28.13], [2.78, 6.22, 27.34], [-0.09, 6.32, 27.22], [2.75, 3.37, 26.67], [4.22, 4.87, 26.92], [-0.2, 3.38, 27.1]], "relaxed_positions_A": [[0.0, 1.68, 6.75], [1.44, 4.97, 6.93], [4.31, 4.98, 6.93], [2.87, 9.81, 7.29], [-0.0, 5.23, 7.78], [0.0, 9.55, 7.96], [2.87, 2.95, 7.82], [2.88, 7.05, 7.85], [0.0, 0.52, 7.92], [0.0, 6.92, 8.2], [4.32, 0.76, 8.87], [1.43, 0.76, 8.87], [-0.01, 4.28, 9.2], [2.87, 5.63, 9.98], [-1.47, 8.74, 10.02], [1.46, 8.74, 10.02], [2.87, 2.86, 10.52], [2.88, 8.97, 10.97], [0.0, 2.41, 10.96], [-0.0, 6.66, 11.04], [2.88, 0.11, 11.2], [2.88, 4.45, 11.2], [2.88, 10.57, 11.58], [1.48, 4.65, 12.17], [4.27, 4.65, 12.17], [2.88, 7.87, 12.26], [0.0, 9.3, 13.14], [4.27, 1.61, 13.23], [1.48, 1.61, 13.23], [0.0, 6.59, 13.83], [2.88, 1.85, 14.2], [2.88, 6.18, 14.24], [2.88, 10.48, 14.32], [0.0, 3.86, 14.4], [0.0, 8.2, 14.44], [2.88, 3.45, 14.81], [-1.4, 8.43, 15.41], [1.4, 8.43, 15.41], [2.88, 0.74, 15.5], [0.0, 2.17, 16.38], [1.4, 5.4, 16.47], [-1.4, 5.4, 16.47], [2.88, 10.38, 17.07], [0.0, 5.63, 17.44], [0.0, 9.97, 17.47], [2.88, 3.35, 17.56], [2.88, 7.65, 17.64], [0.0, 1.06, 17.67], [0.0, 7.24, 18.04], [4.35, 1.3, 18.64], [1.4, 1.3, 18.64], [0.0, 4.53, 18.73], [2.88, 5.96, 19.61], [-1.48, 9.18, 19.7], [1.48, 9.18, 19.7], [2.89, 3.23, 20.31], [2.87, 9.45, 20.64], [-0.01, 2.83, 20.7], [0.01, 7.13, 20.81], [2.86, 0.53, 20.99], [2.87, 4.84, 20.89], [-0.0, 0.15, 21.24], [1.47, 5.07, 21.84], [4.27, 5.09, 21.86], [2.88, 8.38, 21.94], [0.22, 10.02, 23.21], [4.19, 2.13, 23.13], [1.4, 2.07, 23.1], [0.11, 7.1, 23.61], [2.79, 2.31, 24.12], [2.89, 6.66, 23.85], [2.75, 10.88, 23.92], [-0.01, 4.28, 24.0], [-0.08, 8.69, 24.28], [2.65, 4.01, 24.7], [-1.77, 8.83, 24.9], [1.53, 6.95, 26.1], [2.81, 1.41, 25.79], [-0.46, 8.67, 39.34], [3.78, 1.21, 38.53], [0.83, 1.55, 38.4], [1.06, 9.31, 38.35], [2.41, 10.88, 38.61], [-1.8, 9.58, 38.29], [1.01, 7.55, 37.3], [5.25, -0.0, 36.38], [2.39, 0.31, 36.22], [2.67, 8.05, 36.15], [-1.79, 9.64, 36.2], [-0.21, 8.4, 35.91], [4.0, 0.87, 35.02], [-1.87, 9.7, 34.1], [1.02, 10.08, 33.88], [-0.11, 1.4, 33.87], [-0.27, 8.47, 33.88], [1.34, 7.24, 33.66], [2.66, 10.61, 32.72], [-0.33, 8.53, 31.79], [2.58, 8.88, 31.61], [1.39, 0.22, 31.54], [1.28, 7.29, 31.58], [4.28, 0.54, 31.34], [-1.57, 9.42, 30.42], [1.24, 7.41, 29.53], [-1.6, 7.65, 29.35], [-0.01, 9.97, 29.17], [4.23, 0.62, 29.24], [2.87, 10.2, 29.04], [-0.04, 8.2, 28.11], [4.19, 0.81, 27.17], [1.31, 0.95, 27.13], [1.39, 8.81, 26.77], [2.76, 10.37, 26.86], [-1.42, 8.98, 26.79], [0.98, 3.21, 39.34], [2.34, 6.67, 38.53], [-0.6, 7.01, 38.4], [2.5, 3.85, 38.35], [3.84, 5.42, 38.61], [-0.36, 4.12, 38.29], [2.45, 2.09, 37.3], [3.81, 5.46, 36.38], [0.95, 5.77, 36.22], [4.11, 2.59, 36.15], [-0.35, 4.18, 36.2], [1.23, 2.94, 35.91], [2.56, 6.33, 35.02], [-0.43, 4.24, 34.1], [2.46, 4.62, 33.88], [-1.55, 6.86, 33.87], [1.17, 3.01, 33.88], [2.77, 1.78, 33.66], [4.1, 5.15, 32.72], [1.11, 3.07, 31.79], [4.01, 3.41, 31.62], [-0.05, 5.69, 31.57], [2.71, 1.81, 31.58], [2.85, 6.01, 31.36], [-0.12, 3.96, 30.46], [2.7, 1.94, 29.5], [-0.16, 2.16, 29.39], [1.46, 4.49, 29.21], [2.78, 6.09, 29.32], [4.37, 4.77, 29.1], [1.44, 2.72, 28.13], [2.78, 6.18, 27.31], [-0.11, 6.39, 27.14], [2.82, 3.37, 26.64], [4.26, 4.91, 26.87], [-0.09, 3.47, 27.09]], "largest_force_eV_per_A": 0.073}, "notes_on_the_results": {"warnings": ["The joined cell has rearranged, moving an atom of O in Ba₃V₂O₈ by 2.2 Å, and another search could end elsewhere.", "The crystals have begun to react or mix, and the values include that. These atoms have lost at least half of their shortest bonds to their own crystal, and are bonded to the other: 1 O of Ba₃V₂O₈ (from V to Ti)."]}, "run_times": ["structure search with the learned potential PET-MAD and D3 (150 atoms): 407 s on 16 vCPUs (AMD EPYC).", "r²SCAN+rVV10 potentials and edges of a bulk crystal in our DFT code (13 atoms): 6 s on 16 vCPUs (AMD EPYC).", "HSE06 band edges of a bulk crystal in our DFT code (13 atoms): 21 s on 16 vCPUs (AMD EPYC).", "r²SCAN+rVV10 relaxation of a slab in our DFT code, 5 runs (72 to 150 atoms): 74 to 761 s each on 16 vCPUs (Intel Xeon).", "r²SCAN+rVV10 single point of a slab in our DFT code, 2 runs (150 atoms): 210 to 264 s each on 60 vCPUs (AMD EPYC, Intel Xeon).", "r²SCAN+rVV10 single point of a slab in our DFT code, 3 runs (72 to 78 atoms): 79 to 172 s each on 16 vCPUs (Intel Xeon)."]}